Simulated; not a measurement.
{"reaction": "Ru(Me-amd)2(CO)2 + SiH2Cl2 → Ru(Me-amd)(SiHCl2)(CO)2 + HMe-amd", "what": "Silylation in the gas: the SiHCl2 of SiH2Cl2 takes the place of Me-amd on Ru, and that leaves with its H.", "abbreviations": {"HMe-amd": "N,N'-dimethylacetamidine, C4H10N2", "Me-amd": "N,N'-dimethylacetamidinate, C4H9N2"}, "about": "One reaction of two uncharged molecules in the gas. The first is a precursor for atomic layer or chemical vapour deposition, a fragment of one or the product of its earlier exchanges, and the other a co-reactant, etchant, by-product or radical that it may meet. Such reactions run where doses overlap, and are only analogues of those on a surface. The reaction was listed by rule, so the same pair may react faster in another way, and its molecules may never have been made. Each is taken as a monomer, though some, such as BH3 and many of Al's, dimerise. Formulas show which atoms are joined, and no multiple bonds.", "method": {"program": "PySCF 2.15.1, in Gaussian basis sets with density fitting. Elements beyond Kr have scalar-relativistic core potentials, and lighter ones no relativity.", "search": "The learned potential OrbMol-v2 searched each molecule's shapes, conformers and spins. It sought the path from random guesses with the bonds half made, and by drawing the free molecules together, and followed each saddle down on both sides. Isomers of one complex are taken to interconvert freely.", "structures": "The lowest few forms of each molecule and the lowest path's saddles were relaxed in ωB97X-D3(BJ), in def2-TZVP with def2-SVP on C and H. So were that path's intermediates, and the reactants' complex and the deepest one where the potential binds them by over 34 kJ/mol, in one whole spin. That functional also gave the harmonic vibrations (by finite differences), the dipoles, the Mayer bond orders and the Hirshfeld charges, whose free atoms are spherical, spin-restricted Hartree–Fock ones. A structure that is marked as repeated is ωB97X-V's instead, as are its vibrations.", "energies": "Single points on those structures in def2-TZVPD, with no counterpoise correction. ωB97M-V is the main method, and each molecule has the spin that is lowest in it. Open shells are unrestricted, and so is a singlet saddle, pair's complex or molecule with a partly filled d shell, where ωB97X-D3(BJ) finds that lower. Those states were tested for stability only in that functional, from which the others start. The d⁰ molecules of Cr, Ru and Os were tested too, unless a doubt says otherwise, but are taken as open shells only where all four functionals prefer that by 8 kJ/mol or more, since exact exchange favours it. Other singlet molecules are restricted and untested. r²SCAN has no exact exchange, and usually puts barriers too low. Spin–orbit coupling is left out, but for the levels of free O, OH and halogen atoms, which are from separate first-order PBE0 runs in our DFT code.", "thermal_terms": "Ideal gases at 1 bar, of rigid rotors with unscaled harmonic vibrations, each in one conformer. The entropy of modes under about 100 cm⁻¹ is damped by Grimme's formula. All the methods share these terms.", "rates": "Transition-state theory from the free reactants over each saddle, with Eckart's tunnelling. That is in series with their meeting, as hard spheres 5 Å across, and with the products' parting, by detailed balance with such a meeting (or for a single product, with its falling apart at kT/h). They're forward rates, in the limit of high pressure, with any complex in a steady state. An error of 10 kJ/mol changes one eightfold at 300 °C. The shared entropies' error can be tenfold too, and isn't in the spread."}, "known_errors": ["Against measurements on small molecules, ωB97M-V missed three of our five marks. Its reaction enthalpies are off by 7 kJ/mol on average (8%) in 27 cases with no transition metal, which passed, and by 20 (24%) in 14 with one, which missed. Its 16 rates of abstraction are off threefold on average, which passed. Its 12 other rates are off twentyfold, and their changes between like cases by 106%, which missed. The worst are its only two of transition metals: Ti(NMe2)4 with NH3 is ten million times too slow, for no known reason, and Fe(CO)4 with H2, which changes spin, 20,000 times too fast. Its 20 activation energies are off by 7 kJ/mol (42%), which missed. In that order CCSD(T), which lacks that Ti case, is off by 6%, 16%, elevenfold, eightfold and 21%. Four more cases have no calculated rate. Nearly all the rates are of silanes and germanes, and none is of Mo, W, Ru, Rh or Ir, nor of an exchange between centres, a silylation, an addition to an oxo or a transfer of O.", "In 47 random cases with a rate, most of them small, a separate search from other random starts gave one over ten times higher in 1 (2%), by 300,000 times, and over ten times lower in 2.", "DFT refines only the potential's lowest saddle for a stage, unless that fails. "], "molecules": {"Ru(Me-amd)2(CO)2": {"spin": "singlet", "reacting_bonds": ["Ru–N 2.09 Å, order 0.52; summed over that group's 2 donor atoms, 1.02"], "charges_e": ["Ru +0.42"], "dipole_D": 4.55, "symmetry_number": 2}, "SiH2Cl2": {"spin": "singlet", "reacting_bonds": ["H–Si 1.47 Å, order 0.94"], "dipole_D": 1.23, "symmetry_number": 2}, "Ru(Me-amd)(SiHCl2)(CO)2": {"repeated": "So it was repeated in ωB97X-V, which gave any structure and vibrations here. ", "spin": "singlet", "reacting_bonds": ["Ru–Si 2.27 Å, order 1.10"], "charges_e": ["Ru +0.31"], "dipole_D": 4.91, "symmetry_number": 1}, "HMe-amd": {"spin": "singlet", "reacting_bonds": ["H–N 1.00 Å, order 0.97"], "dipole_D": 2.53, "symmetry_number": 1}}, "reaction_enthalpy_at_298_K_kJ_mol": {"ωB97M-V": -27.1, "PW6B95-D3(BJ)": -29.7, "PBE0-D3(BJ)": -34.1, "r²SCAN-D4": -26.5, "range": "7.6 kJ/mol, 26% of their mean size", "signs": "agree"}, "of_which_zero_point_kJ_mol": 7.8, "reaction_entropy_at_298_K_J_mol_K": 16.7, "ωB97M-V_reaction_free_energy_at_1_bar_kJ_mol": {"100 °C": -34.2, "200 °C": -37.3, "300 °C": -40.6, "400 °C": -44.1}, "paths": [{"whole_spin": "singlet", "tries": 288, "path": "The lowest found. A lower one may exist.", "stages": [{"saddle_between": "the reactants' complex and the products' complex, by descents on the potential, whose saddle is like this one", "imaginary_mode_cm-1": "34i", "enthalpy_over_the_free_reactants_at_298_K_kJ_mol": {"ωB97M-V": 40.2, "PW6B95-D3(BJ)": 41.2, "PBE0-D3(BJ)": 31.6, "r²SCAN-D4": 41.0, "range": "9.6 kJ/mol, 25% of their mean size", "signs": "agree"}, "of_which_zero_point_kJ_mol": 8.7, "entropy_at_298_K_J_mol_K": -227.0, "parting": ["Ru–N 2.07 Å, order 0.65; summed over that group's 2 donor atoms, 0.75", "H–Si 1.68 Å, order 0.41"], "forming": ["Ru–Si 2.47 Å, order 0.53", "H–N 1.85 Å, order 0.03"], "other_bonds_between_the_two": ["Ru–H 1.71 Å, order 0.38", "N–Si 2.03 Å, order 0.53"], "charge_on_the_first_reactants_atoms_e": 0.22, "structure_Å": "Ru 0.00 0.00 0.00; C 1.28 -1.96 2.29; H 1.80 -2.54 1.51; H 2.00 -1.22 2.69; H 0.98 -2.66 3.09; N 0.13 -1.30 1.69; C -0.65 -0.46 2.47; C -0.89 -0.73 3.92; H -1.27 -1.76 4.03; H -1.62 -0.03 4.35; H 0.05 -0.65 4.49; N -1.10 0.50 1.75; C -2.08 1.51 2.08; H -2.45 1.42 3.11; H -1.63 2.50 1.94; H -2.91 1.40 1.37; C -4.25 -0.08 -1.18; H -4.94 0.77 -1.04; H -4.38 -0.46 -2.21; H -4.56 -0.88 -0.50; N -2.87 0.26 -0.88; C -2.21 1.12 -1.59; C -2.82 1.91 -2.73; H -3.89 1.68 -2.84; H -2.72 2.99 -2.55; H -2.32 1.68 -3.68; N -0.89 1.34 -1.30; C -0.11 2.15 -2.21; H 0.09 1.65 -3.18; H -0.58 3.12 -2.43; H 0.87 2.37 -1.76; C 1.44 1.21 0.46; O 2.30 1.89 0.76; C 0.98 -0.73 -1.42; O 1.59 -1.16 -2.29; Cl -2.50 -2.76 1.46; Si -0.89 -2.29 0.23; H 0.20 -3.28 0.31; H -1.48 -0.81 -0.30; Cl -1.64 -2.99 -1.63"}], "lowest_complexes_found": [{"what": "the products' complex", "enthalpy_over_the_free_reactants_at_298_K_kJ_mol": {"ωB97M-V": -144.1, "PW6B95-D3(BJ)": -138.9, "PBE0-D3(BJ)": -146.4, "r²SCAN-D4": -135.0, "range": "11.4 kJ/mol, 8% of their mean size", "signs": "agree"}, "entropy_at_298_K_J_mol_K": -191.8, "parting": ["Ru–N 2.16 Å, order 0.40", "H–Si 2.91 Å, order 0.00"], "forming": ["Ru–Si 2.33 Å, order 0.96", "H–N 1.01 Å, order 0.92"], "charge_on_the_first_reactants_atoms_e": 0.16}]}], "rates": {"°C": [100, 200, 300, 400], "log10_rate_constant_cm3_per_molecule_and_s": {"ωB97M-V": [-23.8, -22.3, -21.2, -20.4], "PW6B95-D3(BJ)": [-23.9, -22.4, -21.3, -20.5], "PBE0-D3(BJ)": [-22.6, -21.3, -20.4, -19.8], "r²SCAN-D4": [-23.9, -22.3, -21.3, -20.5], "range": [1.3, 1.1, 0.9, 0.7]}, "ωB97M-V_log10_chance_per_collision": [-14.2, -12.7, -11.7, -11.0], "ωB97M-V_limited_at_300_°C_by": "a saddle", "ωB97M-V_tunnelling_factor_at_the_highest_saddle": [1.0, 1.0, 1.0, 1.0]}, "doubts": ["Some of these results are doubtful; see the notes after them."], "notes_on_the_results": {"doubts": ["On the potential the singlet saddle's descent towards the reactants stops in a strained form, about 47 kJ/mol over them. The way between the two wasn't sought, so the barrier may be higher."]}, "run_times": ["search over shapes, conformers and spins, with the learned potential OrbMol-v2 (35 atoms): 506 s on 16 vCPUs (AMD EPYC).", "ωB97X-D3(BJ) relaxations and vibrations, and single points in four functionals, in PySCF (35 atoms): 7,007 s on 32 vCPUs (AMD EPYC).", "search over shapes, conformers and spins, with the learned potential OrbMol-v2, 3 runs (5 to 24 atoms): 13 to 377 s each on 4 vCPUs (AMD EPYC, Intel Xeon).", "ωB97X-D3(BJ) relaxations and vibrations, and single points in four functionals, in PySCF (5 atoms): 66 s on 4 vCPUs (AMD EPYC).", "ωB97X-D3(BJ) relaxations and vibrations, and single points in four functionals, in PySCF (24 atoms): 9,207 s on 16 vCPUs (AMD EPYC).", "ωB97X-D3(BJ) relaxations and vibrations, and single points in four functionals, in PySCF (16 atoms): 518 s on 8 vCPUs (Intel Xeon).", "search for a reaction's path, with the learned potential OrbMol-v2, 2 runs (40 atoms): 4,053 to 8,685 s each on 16 vCPUs (AMD EPYC).", "ωB97X-D3(BJ) saddle search and vibrations, and single points in four functionals, in PySCF (40 atoms): 29,220 s on 32 vCPUs (AMD EPYC).", "ωB97X-D3(BJ) relaxation of a complex, its vibrations, and single points in four functionals, in PySCF, 2 runs (40 atoms): 17,157 to 25,681 s each on 32 vCPUs (AMD EPYC, Intel Xeon).", "ωB97X-V relaxations and vibrations, and single points in four functionals, in PySCF (24 atoms): 9,811 s on 32 vCPUs (AMD EPYC)."]}